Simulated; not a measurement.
{"property": "local vibrational modes of a defect", "host": "hafnon, HfSiO₄", "formula": "HfSiO4", "defect": "a vacancy of Hf paired with an interstitial H", "symbol": "v_Hf–H_i", "charge": "-3", "space_group_of_the_host": "I4_1/amd", "series": ["Local modes of an interstitial H paired with another defect, in hafnon, HfSiO₄", "Local modes of v_Hf–H_i in hafnon, HfSiO₄, by charge", "Local modes of v_Hf–H_i(-3) across hosts"], "method": "Every value is calculated by DFT, and not measured, in the plane-wave PAW program VASP 6.6.1, and is in the meta-GGA r²SCAN unless it's under another method's name. The cell has 96 sites, on the lattice of r²SCAN in our DFT code, with one mean-value k-point, a cutoff of 500 eV and the PAW files H_GW, Hf_sv_GW, O_GW_new and Si. Its charge has a uniform background, and its forces no correction for that. Each run began with a rough one in PBEsol, from neutral atoms, whose mismatch in charge can set off a BRMIX warning there. The form and spin that it starts from were the lowest at this charge in HSE06, in a search of many sites, shapes and spins in our DFT code, on an earlier build, in which this charge is stable for some Fermi levels. That leaves out states whose carrier spreads into the host's bands. Such a search misses a lower form in about 4% of cases. r²SCAN relaxed that start, and moved the light atom (H#1) by ±0.02 Å along three axes. The other force constants began as the perfect supercell's in r²SCAN, with guessed springs for new bonds. Those that a local mode needs were then calculated, by further moves along it, until at least 95% of it lay along calculated moves. That analysis is by our own code. To compare methods, the screened hybrid HSE06 and the GGAs PBEsol and RPBE were each set to relax the defect in that cell, and to move it there along the highest of those modes, up to three (only the highest of a degenerate set), allowing for a small change in their shape. All keep that one lattice. Each method's own would change its values. A stretch's anharmonic levels solve Schrödinger's equation on r²SCAN's curve along that mode alone. That leaves out its coupling to bends, rotation and the neighbours' own motion, which matters most for H between two atoms or in a strong hydrogen bond. There is no dispersion term, spin–orbit coupling, temperature or zero-point expansion of the lattice.", "lab_check": "For modes of H, r²SCAN passed a check against 43 measured lines, mostly stretches, in Si, Ge, III–V and II–VI compounds and oxides. Taking the anharmonic fundamental where one is given, it was 3.3% off on average and 12% at worst, and its changes between defects in one host were 15% off, with the right sign in all 61 that were over 3%. Ten of those stretches have only a harmonic value, which was 5% too high on average. With the same anharmonic shifts, HSE06 was about 4% off (mostly too high), PBEsol 6% (mostly too low) and RPBE 3%. Over both H and heavier atoms, 45 isotope shifts were 4.6% off. Most of the measured lines were read in abstracts, reviews and tables, and no mode in a gap of the host's bands was among them.", "known_error": "In 95 defects in oxides, nitrides and other crystals with wide gaps, a cell of about twice this size changed local modes by 0.5% on average and 2.6% at most, but for one that relaxed otherwise. A 2×2×2 k-mesh changed those of about 120 defects by 0.2% on average and 3% at most. Harder PAW files at 950 eV changed 115 defects' modes by 0.5% on average and 7% at most. Moving every atom changed three defects' by at most 0.2%. A mode near a band's edge can count as local in one cell and not in another, and one can be missed if it's weakly localised, above all in a gap, or if it lies mostly on a displaced neighbour. Under 1,000 cm⁻¹ HSE06's values, which come from its forces, are now and then rough. ", "definitions": "A local mode here lies outside the perfect crystal's phonon bands (over 1% above their top, or in a gap and 2.5% clear of them), and has at least 30% of its kinetic energy on the light atoms and their neighbours. The defect's other atoms may have modes of their own, which are given apart, and only where they were calculated and lie over 2% above the bands. The point group is that of the atoms within about 3 Å of the defect, to 0.05 Å. Modes that it makes degenerate are given as one, at their mean, since the cell's shape and its k-points can split them, and can lower the point group too. Wavenumbers are harmonic unless they're called anharmonic, and are for each element's commonest isotope. Whether a mode shows in infrared absorption or Raman scattering isn't calculated. A light atom's force constants and own wavenumbers are with every other atom held, along its three principal axes, and aren't lines of a spectrum. Its quartiles are those of the wavenumbers among which its kinetic energy along that axis is shared once all atoms move. Inside the host's bands these are rough, since they rest mostly on the perfect crystal's force constants, and are no sharp lines. A small v is a vacancy.", "structure_in_r²SCAN": {"shape": "One H lies between the sites, with 1 O at 0.98 Å. An 8-fold site of Hf is empty, 1.29 Å from the H.", "point_group": "C1", "atoms_Å": {"H#1": "0.000 0.000 0.000", "O#2": "-0.939 0.252 -0.079", "O#3": "1.081 -1.015 1.609"}, "largest_force_left_eV/Å": 0.006}, "electrons_in_r²SCAN": {"net_spin_μB": 0, "least_gap_within_one_spin_at_the_k_point_eV": 5.5, "energies_of_other_net_spins_above_it_unrelaxed_eV": {"2 μB": 5.67}}, "top_of_the_host's_phonon_bands_in_r²SCAN": "1117 cm⁻¹, from the force constants of a perfect cell of 180 sites. Those lack the long-range field of the longest longitudinal optical waves, which may lie higher, or in a gap. Without that field a gap among the optical bands can also close, and a mode in it then isn't listed.", "local_modes": [{"r²SCAN_wavenumber_cm⁻¹": 3574, "degeneracy": 1, "lies": "220% above the host's phonon bands", "motion": "It mainly stretches O#2–H#1.", "shares_of_its_kinetic_energy": {"H#1": 0.94, "O#2": 0.06}, "moves_for_a_longest_of_1": {"H#1": "0.97 -0.24 0.07", "O#2": "-0.06 0.02 0.00"}, "changes_of_bonds_with_those_moves": {"H#1–O#2": 1.06}, "direction_of_H#1's_move": "86° from the c axis", "isotopes_in_r²SCAN": [{"change": "D in place of H at H#1", "wavenumber_cm⁻¹": 2605, "shift_cm⁻¹": -968.1, "ratio_of_H's_to_D's": 1.372}, {"change": "¹⁸O in place of ¹⁶O at O#2", "wavenumber_cm⁻¹": 3562, "shift_cm⁻¹": -12.0}], "anharmonic_in_r²SCAN": {"fundamental_cm⁻¹": 3384, "change_from_the_harmonic_%": -5.3, "first_overtone_cm⁻¹": 6569, "fundamental_with_D_cm⁻¹": 2506, "ratio_of_H's_to_D's": 1.35, "change_in_O#2–H#1_in_Å_and_energy_in_eV": ["-0.254 2.890", "-0.127 0.494", "0.000 0.000", "0.127 0.268", "0.254 0.810", "0.381 1.396", "0.508 1.921"]}, "by_method_cm⁻¹": {"r²SCAN": 3574, "HSE06": 3642, "PBEsol": 3337, "RPBE": 3464}, "methods'_range_as_%_of_their_mean": 8.7}], "light_atoms_in_r²SCAN": [{"atom": "H#1", "neighbours_Å": {"O#2": 0.975}, "nearest_N_O_or_F_that_it_faces": "O#3, at 2.19 Å from it and 2.92 Å from O#2, with an angle of 131° at the H", "principal_axes": [{"axis": "-0.97 0.24 -0.07", "force_constant_eV/Å²": 44.6, "own_wavenumber_cm⁻¹": 3467, "quartiles_cm⁻¹": [3570, 3570, 3570]}, {"axis": "-0.08 -0.05 1.00", "force_constant_eV/Å²": 2.81, "own_wavenumber_cm⁻¹": 871, "quartiles_cm⁻¹": [890, 920, 940]}, {"axis": "0.24 0.97 0.07", "force_constant_eV/Å²": 0.66, "own_wavenumber_cm⁻¹": 422, "quartiles_cm⁻¹": [290, 430, 460]}], "harmonic_zero_point_energy_saved_by_D_meV": 83}], "bonds_by_method_Å": {"H#1–O#2": {"r²SCAN": 0.975, "HSE06": 0.972, "PBEsol": 0.994, "RPBE": 0.982}, "H#1···O#3": {"r²SCAN": 2.188, "HSE06": 2.181, "PBEsol": 2.1, "RPBE": 2.105}}, "host_crystal": {"primitive_cell_Å": ["3.2906 3.2906 2.9854", "-3.2906 -3.2906 2.9854", "3.2906 -3.2906 -2.9854"], "supercell_matrices": {"96 sites": [[-2, 0, 0], [0, 0, -2], [-2, -2, -2]]}}, "run_times": ["r²SCAN relaxation, force constants and local modes, in VASP, in the small cell (96 atoms): 2,894 s on 16 vCPUs (AMD EPYC).", "HSE06 relaxation and displacements, in VASP, in the small cell (96 atoms): 3,072 s on 32 vCPUs (AMD EPYC).", "PBEsol relaxation and displacements, in VASP, in the small cell (96 atoms): 486 s on 16 vCPUs (AMD EPYC).", "RPBE relaxation and displacements, in VASP, in the small cell (96 atoms): 927 s on 16 vCPUs (AMD EPYC).", "r²SCAN single point at another spin, in VASP, in the small cell (96 atoms): 331 s on 16 vCPUs (Intel Xeon)."]}